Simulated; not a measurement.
{"material": "F-43m InAs(111)A on P-42₁m BaSe₃(100)", "family": "junctions of semiconductors and insulators", "design": {"substrate": "BaSe3", "film": "InAs", "fit": 1}, "method": "One abrupt interface between two stoichiometric slabs in vacuum, at 0 K, with the film strained to the substrate. Indices are on the axes of each space group's standard setting. Each crystal was relaxed beforehand in r²SCAN+rVV10 in VASP. The learned potential PET-MAD ranked its faces and endings, and with D3 chose the arrangement, and but for magnetic metals and some other magnets set the film's thinning and inner displacements and each slab's far face, which DFT holds as they are. r²SCAN+rVV10 in our DFT code (PAW, 480 eV, dipole correction) relaxed up to 6 Å on each side of the interface, and the same atoms of each slab alone, for up to three pairs of endings. The values are those of the pair with the highest work of separation less the cost of its two cuts, which is the potential's less what the bare slabs gain in DFT. Band edges are those of the unstrained bulk crystals in HSE06, plus any spin–orbit shift from r²SCAN in VASP, lined up by the atoms' potentials in each slab's middle, and followed to the interface along any field there.", "check_against_measurements": {"summary": "The valence offsets were compared with published measurements on 103 pairs, whatever face was measured, and the conduction offsets on 40, many of them derived from measured gaps. They were 0.91 and 0.93 eV off (root mean square). Half of the valence offsets were within 0.38 eV, but 19 missed by over 1 eV, and the worst by 3.9 eV. Sorted afterwards, those with a face that is said to be made neutral by a partly filled plane, or with a warning of a field, did no better than predicting no change, and those with a gap of over 6 eV were about 1.2 eV off. The work and the dipole are unchecked. About a fifth of the library was added after this comparison: most of its magnets, ordered alloys and semimetals, every crystal of over 24 atoms, and those with Pr, Nd or a noble gas.", "properties": {"valence offset": {"bar": "missed, with a mean error in a change of 0.92 eV, against a bar of 0.35 and 1.76 for predicting no change", "least_change_taken_as_resolved": "0.95 eV"}, "conduction offset": {"bar": "missed, with a mean error in a change of 0.70 eV, against a bar of 0.35 and 1.42 for predicting no change", "least_change_taken_as_resolved": "0.95 eV"}}}, "known_limit": "Our DFT code often warns that a k-mesh, which is shifted off Γ, lacks the crystal's symmetry. For 107 bulk crystals with that warning, the HSE06 gaps were within 0.1 eV of VASP's. Its effect on the slabs is untested.", "warnings": ["Nothing tests how far the two crystals would react in time, or whether this interface could be grown. Other faces, endings or oxygen contents can give very different values."], "caution": "Some of these results are doubtful; see the notes after them.", "substrate": {"formula": "BaSe3", "space_group": "P-42_1m", "lattice_lengths_A": [7.308, 7.308, 4.229], "face": "(100)", "cells_in_the_ending": 1, "outer_planes_before_relaxing": "Se, BaSe at 1.4 Å, Se at 2.8 Å", "on_the_relaxed_bare_face": "each element's outermost atom lies at a depth of 0.0 Å for Se and 1.7 Å for Ba", "hse06_gap_eV": 1.86, "r2scan_rvv10_gap_without_spin_orbit_coupling_eV": 1.33, "spin_orbit_coupling_included": true, "bare_ionisation_energy_eV": 6.0, "bare_electron_affinity_eV": 4.14}, "film": {"formula": "InAs", "space_group": "F-43m", "lattice_lengths_A": [6.088, 6.088, 6.088], "face": "(111)A", "cells_in_the_ending": 4, "outer_planes_before_relaxing": "As, In₄ at 2.6 Å", "on_the_relaxed_bare_face": "each element's outermost atom lies at a depth of 0.0 Å for As and 1.9 Å for In", "note": "The lattice lengths are the unstrained crystal's, and the bare levels the strained film's.", "hse06_gap_eV": 0.29, "r2scan_rvv10_gap_without_spin_orbit_coupling_eV": 0.12, "spin_orbit_coupling_included": true, "bare_ionisation_energy_eV": 5.1, "bare_electron_affinity_eV": 4.8}, "fit": "4 cells of InAs(111)A on 2 of BaSe₃(100), with [10-1] along [01-1], in 61.8 Å² and 112 atoms; the film is strained by −1.8% and −2.0% in the plane and +1.4% along its normal", "values": {"valence_offset_eV": 1.11, "conduction_offset_eV": -0.46, "work_of_separation_J_per_m2": 0.95, "shortest_distance_across_A": 2.41, "interface_dipole_eV": 0.2, "alignment": "straddling (type I), with the lower conduction edge in InAs and the higher valence edge in InAs"}, "standard_errors": {}, "definitions": {"valence_offset_eV": "The film's valence edge less the substrate's.", "conduction_offset_eV": "The film's conduction edge less the substrate's.", "work_of_separation_J_per_m2": "The energy to part the interface into two relaxed slabs, with the film still strained.", "shortest_distance_across_A": "The shortest distance between an atom of the substrate and one of the film.", "interface_dipole_eV": "How far joining raises the film's levels against the substrate's, from where a common vacuum level puts them."}, "search": ["the learned potential PET-MAD, with D3's dispersion, relaxed 32 placings of 2 pairs of endings, and has a work of separation of 0.94 J/m² for this one", "BaSe₃ ends, before relaxing and in one cell of its face, in Se, BaSe at 1.4 Å, Se at 2.8 Å", "InAs(111)A is made neutral by a partly filled outer plane, and ends, before relaxing and in 4 cells of its face, in As, In₄ at 2.6 Å"], "other_endings": ["in the same DFT with InAs ending in In₃, As₄ at 0.9 Å, which ranks 0.35 J/m² behind: valence offset +1.38 eV, conduction offset −0.19 eV, dipole −0.21 eV and work of separation 0.52 J/m², with a bare ionisation energy of 4.41 eV for InAs and In–Se nearest across (its joined cell's furthest atom, of In, moved 0.85 Å)"], "bonding": "shortest distance across 2.41 Å (As–Se, the film's atom first); contacts within 1.17 times their covalent radii and 0.7 Å of both atoms' shortest: As–Se 1.6 per nm² at 2.41 Å, In–Se 4.9 per nm² at 2.69–2.81 Å", "structure": {"cell_A": [[4.229, 7.308, 0.0], [-4.229, 7.308, 0.0], [0.0, 0.0, 64.0]], "symbols": "Se Ba Se Se Se Ba Se Se Se Ba Se Se Se Ba Se Se Se Ba Se Se Se Ba Se Se Se Ba Se Se Se Ba Se Se Se Ba Se Se Se Ba Se Se Se Ba Se Se Se Ba Se Se Se Ba Se Se Se Ba Se Se As As As In In In In As As As As In In In In As As As As In In In In As As As As In In In In As As As As In In In In As As As As In In In In As As As As In In In In As", "substrate_atoms": 56, "positions_from_the_learned_potential_A": [[-2.12, 9.31, 7.0], [0.02, 0.09, 8.7], [0.78, 3.45, 8.29], [2.08, 4.96, 9.69], [-2.06, 8.77, 10.78], [0.02, 3.71, 12.09], [-0.73, 7.35, 12.17], [2.17, 5.91, 13.52], [-2.17, 9.56, 14.38], [0.0, 0.0, 15.77], [0.72, 3.65, 15.77], [2.06, 5.05, 17.17], [-2.06, 8.7, 18.03], [0.0, 3.65, 19.43], [-0.72, 7.31, 19.43], [2.17, 5.91, 20.82], [-2.17, 9.56, 21.68], [0.0, 0.0, 23.08], [0.72, 3.65, 23.08], [2.06, 5.05, 24.48], [-2.06, 8.7, 25.34], [-0.01, 3.65, 26.66], [-0.76, 7.21, 26.65], [2.26, 5.82, 28.2], [-2.2, 9.65, 28.88], [-4.13, 7.41, 30.34], [1.64, 3.31, 31.02], [1.84, 6.84, 32.4], [2.11, 9.31, 7.0], [0.02, 7.4, 8.7], [0.78, 10.76, 8.29], [-2.15, 4.96, 9.69], [2.17, 8.77, 10.78], [0.02, 11.02, 12.09], [3.5, 7.35, 12.17], [-2.06, 5.91, 13.52], [2.06, 9.56, 14.38], [0.0, 7.31, 15.77], [0.72, 10.96, 15.77], [-2.17, 5.05, 17.17], [2.17, 8.7, 18.03], [-0.0, 10.96, 19.43], [3.5, 7.31, 19.43], [-2.06, 5.91, 20.82], [2.06, 9.56, 21.68], [0.0, 7.31, 23.08], [0.72, 10.96, 23.08], [-2.17, 5.05, 24.48], [2.17, 8.7, 25.34], [0.03, 10.95, 26.68], [3.48, 7.31, 26.77], [-2.07, 5.83, 28.11], [2.21, 9.71, 29.11], [-0.0, 7.48, 29.95], [1.05, 11.05, 30.71], [-1.83, 5.36, 31.82], [-1.4, 7.57, 57.0], [0.65, 4.03, 57.0], [0.78, 11.34, 57.0], [0.33, 9.08, 55.8], [-1.4, 12.08, 55.8], [-1.4, 5.2, 55.8], [-3.12, 9.08, 55.8], [0.74, 8.85, 53.21], [2.84, 5.23, 53.2], [-1.39, 5.21, 53.17], [0.71, 1.55, 53.21], [-1.39, 2.78, 52.27], [-3.49, 6.42, 52.26], [0.71, 6.42, 52.26], [-1.39, 10.08, 52.26], [-1.38, 2.77, 49.63], [-3.49, 6.43, 49.63], [0.74, 6.43, 49.63], [-1.38, 10.08, 49.63], [0.74, 3.99, 48.7], [-1.38, 7.64, 48.7], [2.85, 7.64, 48.7], [0.74, 11.3, 48.7], [0.74, 3.99, 46.07], [-1.38, 7.65, 46.07], [2.85, 7.65, 46.07], [0.74, 11.3, 46.07], [2.85, 5.21, 45.14], [0.74, 8.86, 45.14], [0.74, 1.55, 45.14], [-1.38, 5.21, 45.14], [2.85, 5.21, 42.51], [0.74, 8.86, 42.51], [0.74, 1.56, 42.51], [-1.38, 5.21, 42.51], [-3.49, 6.43, 41.58], [-1.38, 2.77, 41.58], [-1.38, 10.08, 41.58], [0.74, 6.43, 41.58], [-3.49, 6.43, 38.94], [-1.38, 2.77, 38.94], [-1.38, 10.08, 38.94], [0.74, 6.43, 38.94], [-1.37, 7.64, 38.08], [0.73, 3.99, 38.01], [0.73, 11.28, 37.91], [2.86, 7.66, 38.08], [-1.29, 7.42, 35.48], [0.7, 4.02, 35.37], [0.48, 11.17, 35.19], [2.87, 7.93, 35.5], [0.62, 8.66, 34.12], [2.7, 5.52, 34.58], [-1.55, 5.01, 34.5], [-3.3, 8.84, 34.61], [-1.82, 8.86, 32.43]], "relaxed_positions_A": [[-2.12, 9.31, 7.0], [0.02, 0.09, 8.7], [0.78, 3.45, 8.29], [2.08, 4.96, 9.69], [-2.06, 8.77, 10.78], [0.02, 3.71, 12.09], [-0.73, 7.35, 12.17], [2.17, 5.91, 13.52], [-2.17, 9.56, 14.38], [0.0, 0.0, 15.77], [0.72, 3.65, 15.77], [2.06, 5.05, 17.17], [-2.06, 8.7, 18.03], [0.0, 3.65, 19.43], [-0.72, 7.31, 19.43], [2.17, 5.91, 20.82], [-2.17, 9.56, 21.68], [0.0, 0.0, 23.08], [0.72, 3.65, 23.08], [2.06, 5.05, 24.48], [-2.06, 8.7, 25.34], [-0.01, 3.66, 26.67], [-0.73, 7.23, 26.65], [2.26, 5.88, 28.16], [-2.21, 9.64, 28.87], [-4.13, 7.46, 30.39], [1.62, 3.35, 31.01], [1.82, 6.77, 32.39], [2.11, 9.31, 7.0], [0.02, 7.4, 8.7], [0.78, 10.76, 8.29], [-2.15, 4.96, 9.69], [2.17, 8.77, 10.78], [0.02, 11.02, 12.09], [3.5, 7.35, 12.17], [-2.06, 5.91, 13.52], [2.06, 9.56, 14.38], [0.0, 7.31, 15.77], [0.72, 10.96, 15.77], [-2.17, 5.05, 17.17], [2.17, 8.7, 18.03], [0.0, 10.96, 19.43], [3.5, 7.31, 19.43], [-2.06, 5.91, 20.82], [2.06, 9.56, 21.68], [0.0, 7.31, 23.08], [0.72, 10.96, 23.08], [-2.17, 5.05, 24.48], [2.17, 8.7, 25.34], [0.03, 10.95, 26.75], [3.52, 7.32, 26.73], [-2.06, 5.88, 28.09], [2.21, 9.73, 29.11], [-0.01, 7.51, 29.99], [0.98, 11.09, 30.65], [-1.91, 5.37, 31.83], [-1.41, 7.6, 57.02], [0.64, 4.06, 57.02], [0.77, 11.37, 57.01], [0.32, 9.11, 55.81], [-1.41, 12.11, 55.81], [-1.41, 5.24, 55.81], [-3.13, 9.12, 55.81], [0.73, 8.88, 53.22], [2.83, 5.26, 53.22], [-1.4, 5.24, 53.18], [0.7, 1.58, 53.22], [-1.4, 2.82, 52.28], [-3.5, 6.45, 52.28], [0.7, 6.45, 52.28], [-1.4, 10.11, 52.27], [-1.39, 2.81, 49.65], [-3.5, 6.46, 49.65], [0.73, 6.46, 49.65], [-1.39, 10.11, 49.65], [0.73, 4.02, 48.72], [-1.39, 7.67, 48.72], [2.84, 7.67, 48.72], [0.73, 11.33, 48.72], [0.73, 4.02, 46.08], [-1.39, 7.68, 46.08], [2.84, 7.68, 46.08], [0.73, 11.33, 46.08], [2.84, 5.24, 45.16], [0.73, 8.89, 45.16], [0.73, 1.59, 45.16], [-1.39, 5.24, 45.16], [2.84, 5.24, 42.52], [0.73, 8.9, 42.52], [0.73, 1.59, 42.52], [-1.39, 5.24, 42.52], [-3.5, 6.46, 41.59], [-1.39, 2.8, 41.59], [-1.39, 10.11, 41.59], [0.73, 6.46, 41.59], [-3.5, 6.46, 38.96], [-1.39, 2.81, 38.96], [-1.39, 10.11, 38.96], [0.73, 6.46, 38.96], [-1.38, 7.67, 38.09], [0.71, 4.02, 38.02], [0.72, 11.31, 37.93], [2.85, 7.69, 38.07], [-1.31, 7.41, 35.5], [0.68, 4.03, 35.38], [0.46, 11.12, 35.22], [2.85, 7.93, 35.49], [0.59, 8.62, 34.1], [2.71, 5.5, 34.59], [-1.59, 5.0, 34.53], [-3.31, 8.85, 34.63], [-1.83, 8.88, 32.44]], "largest_force_eV_per_A": 0.029}, "notes_on_the_results": {"warnings": ["InAs's bare levels, and so the dipole, are those of its partly filled plane, and may be far from a real surface's. So may the line-up, where the crystals hardly bond.", "r²SCAN all but closes InAs's gap, so its edges are less sure.", "The joined cell has rearranged, moving an atom of Se in BaSe₃ by 1.8 Å and an atom of As in InAs by 1.8 Å, and another search could end elsewhere.", "The crystals have begun to react or mix, and the values include that. These atoms have lost at least half of their shortest bonds to their own crystal, and are bonded to the other: 1 Se of BaSe₃ (from Se to As) and 1 Se of BaSe₃ (from Se to In).", "Alone, the slab of InAs has rearranged, moving an atom of As by 2.5 Å. Its bare levels are that slab's, and the work is measured against it."]}, "run_times": ["structure search with the learned potential PET-MAD and D3 (112 atoms): 263 s on 16 vCPUs (AMD EPYC).", "r²SCAN+rVV10 potentials and edges of a bulk crystal in our DFT code, 2 runs (2 to 8 atoms): 4 to 6 s each on 16 vCPUs (AMD EPYC).", "HSE06 band edges of a bulk crystal in our DFT code, 2 runs (2 to 8 atoms): 6 to 23 s each on 16 vCPUs (AMD EPYC).", "r²SCAN+rVV10 relaxation of a slab in our DFT code, 5 runs (56 to 112 atoms): 27 to 354 s each on 16 vCPUs (AMD EPYC, Intel Xeon).", "r²SCAN+rVV10 single point of a slab in our DFT code, 5 runs (56 to 112 atoms): 52 to 296 s each on 16 vCPUs (AMD EPYC)."]}